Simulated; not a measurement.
{"formula": "SnAs2O4", "space_group": "P2_1/c", "property": "elastic stiffness", "method": {"name": "r²SCAN, from the stresses under strains of about 1% with the atoms relaxed, at 0 K", "program": "dft", "known_error": "In our tests of r²SCAN on semiconductors and insulators without moments, the bulk modulus was typically 6% from the measured one (167 crystals), and the shear modulus 4%, mostly too high (57)."}, "notes": ["The constants are the independent ones, in Voigt's notation, with x along a and y in the plane of a and b.", "The first three moduli are a polycrystal's, as Hill's means of Reuss's and Voigt's bounds, and they give the sound speeds and the Debye temperature. The hydrostatic bulk modulus is a single crystal's, in the limit of zero pressure. The minimum conductivity is Cahill's estimate of what vibrations alone would carry in the same solid fully disordered, at high temperature, and isn't the crystal's.", "An elastically stable crystal can still have unstable vibrations.", "The values leave out spin–orbit coupling.", "The remaining notes are on the crystal's structure and ground state.", "The gap in r²SCAN is typically 20 to 30% too narrow, by our tests."], "values": {"bulk_modulus_GPa": 16.9, "shear_modulus_GPa": 15.5, "young_modulus_GPa": 35.6, "poisson_ratio": 0.15, "elastically_stable": true, "elastic_constants_GPa": {"C11": 45.3, "C12": 6.1, "C13": 9.0, "C22": 49.1, "C23": -0.6, "C33": 32.5, "C44": 14.8, "C55": 10.5, "C66": 18.9, "C15": -2.1, "C25": 4.8, "C35": -2.5, "C46": 0.9}, "density_g_per_cm3": 4.66, "hydrostatic_bulk_modulus_GPa": 16.6, "bulk_modulus_bounds_GPa": [16.6, 17.3], "shear_modulus_bounds_GPa": [14.7, 16.3], "universal_anisotropy_index": 0.62, "bulk_over_shear_modulus": 1.09, "young_moduli_along_x_y_z_GPa": [41.6, 45.8, 30.3], "linear_compressibilities_along_x_y_z_per_TPa": [14.2, 18.9, 27.3], "longitudinal_sound_speed_km_per_s": 2.84, "transverse_sound_speed_km_per_s": 1.82, "mean_sound_speed_km_per_s": 2.0, "debye_temperature_K": 232, "minimum_lattice_thermal_conductivity_W_per_m_K": 0.55}, "structure": {"cell": {"a": 7.123, "b": 11.925, "c": 6.046, "beta": 112.58}, "sites": [["Sn", "4e", 0.0084, 0.1614, 0.0778], ["As", "4e", 0.2905, 0.0875, 0.7112], ["As", "4e", 0.3767, 0.643, 0.0085], ["O", "4e", 0.1753, 0.1977, 0.5116], ["O", "4e", 0.1785, 0.7276, 0.8163], ["O", "4e", 0.2149, 0.524, 0.9913], ["O", "4e", 0.4504, 0.5988, 0.7655]], "relaxed_in": "r²SCAN", "starting_structure": "a guess, made by putting other elements into another crystal's structure, and relaxing or resizing it with learned potentials"}, "ground_state": {"method": "r²SCAN", "program": "dft", "energy_above_hull_meV_per_atom": 93, "magnetic_order": "none"}, "run_times": {"this_property": ["r²SCAN relaxation in a fixed cell for the elastic constants, 9 runs (28 atoms, 40 k-points): from 30 s (4 steps) to 2.6 min (7 steps) on 16 vCPUs, summing to 8.9 min."]}}